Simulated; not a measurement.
{"series": "The 180° wall on (11-20), the armchair inversion boundary, in AlN alloyed with Ga, in arrangement 1", "what_changes": "the share of its Al that is replaced", "about": "These values are gathered from the members' own records, and the series may have further members that aren't given here. A pair of members is compared in the methods that have both. The methods disagree on it if two put it in opposite orders, each by more than any stated margin, and it's otherwise too close to tell if one is within that margin. Signs are counted likewise. A percentage is null where the mean size is within the margin. Agreement between methods doesn't show that they're right.", "quantities": [{"quantity": "the wall's energy, in mJ/m²", "methods_and_checks": ["Plane-wave PAW DFT at 0 K in the DFT code. The structures are r²SCAN+rVV10's, and the other methods are single points on those, scaled to their own lattices. No directly measured wall energy was found to check these against."], "members": [{"member": "8.3%", "r²SCAN+rVV10": 306.0, "r²SCAN": 291.0, "PBEsol": 300.0, "LDA": 316.0, "HSE06": 295.0}, {"member": "16.7%", "r²SCAN+rVV10": 316.0, "r²SCAN": 300.0, "PBEsol": 308.0, "LDA": 325.0, "HSE06": 303.0}, {"member": "25.0%", "r²SCAN+rVV10": 328.0, "r²SCAN": 312.0, "PBEsol": 317.0, "LDA": 336.0, "HSE06": 313.0}, {"member": "33.3%", "r²SCAN+rVV10": 334.0, "r²SCAN": 317.0, "PBEsol": 322.0, "LDA": 342.0, "HSE06": 317.0}, {"member": "41.7%", "r²SCAN+rVV10": 343.0, "r²SCAN": 326.0, "PBEsol": 329.0, "LDA": 350.0, "HSE06": 324.0}, {"member": "50.0%", "r²SCAN+rVV10": 355.0, "r²SCAN": 337.0, "PBEsol": 338.0, "LDA": 360.0, "HSE06": 335.0}, {"member": "58.3%", "r²SCAN+rVV10": 360.0, "r²SCAN": 343.0, "PBEsol": 342.0, "LDA": 365.0, "HSE06": 339.0}, {"member": "66.7%", "r²SCAN+rVV10": 368.0, "r²SCAN": 349.0, "PBEsol": 348.0, "LDA": 372.0, "HSE06": 345.0}, {"member": "75.0%", "r²SCAN+rVV10": 378.0, "r²SCAN": 360.0, "PBEsol": 356.0, "LDA": 381.0, "HSE06": 354.0}, {"member": "83.3%", "r²SCAN+rVV10": 383.0, "r²SCAN": 364.0, "PBEsol": 360.0, "LDA": 385.0, "HSE06": 358.0}, {"member": "91.7%", "r²SCAN+rVV10": 390.0, "r²SCAN": 371.0, "PBEsol": 365.0, "LDA": 391.0, "HSE06": 364.0}], "agreement": {"margin": 10.0, "all methods": {"on_each_member's_sign": {"agree": 11, "disagree": 0}, "on_each_pair's_order": {"agree": 43, "disagree": 0, "too_close_to_tell": 12}}, "r²SCAN against r²SCAN+rVV10": {"on_each_member's_sign": {"agree": 11, "disagree": 0}, "on_each_pair's_order": {"agree": 47, "disagree": 0, "too_close_to_tell": 8}, "mean_difference": -17.4, "mean_absolute_difference_as_percent_of_the_mean_size": 4.9, "mean_absolute_difference_in_changes_between_members_as_percent_of_their_mean_size": 4.8}, "PBEsol against r²SCAN+rVV10": {"on_each_member's_sign": {"agree": 11, "disagree": 0}, "on_each_pair's_order": {"agree": 43, "disagree": 0, "too_close_to_tell": 12}, "mean_difference": -16.0, "mean_absolute_difference_as_percent_of_the_mean_size": 4.6, "mean_absolute_difference_in_changes_between_members_as_percent_of_their_mean_size": 22.5}, "LDA against r²SCAN+rVV10": {"on_each_member's_sign": {"agree": 11, "disagree": 0}, "on_each_pair's_order": {"agree": 45, "disagree": 0, "too_close_to_tell": 10}, "mean_difference": 5.64, "mean_absolute_difference_as_percent_of_the_mean_size": 1.6, "mean_absolute_difference_in_changes_between_members_as_percent_of_their_mean_size": 10.6}, "HSE06 against r²SCAN+rVV10": {"on_each_member's_sign": {"agree": 11, "disagree": 0}, "on_each_pair's_order": {"agree": 44, "disagree": 0, "too_close_to_tell": 11}, "mean_difference": -19.5, "mean_absolute_difference_as_percent_of_the_mean_size": 5.5, "mean_absolute_difference_in_changes_between_members_as_percent_of_their_mean_size": 17.8}}}, {"quantity": "the mean barrier to one step of the wall, in mJ/m²", "methods_and_checks": ["Plane-wave PAW DFT at 0 K in the DFT code. The structures are r²SCAN+rVV10's, and the other methods are single points on those, scaled to their own lattices. These barriers are for a periodic cell, and none has been checked against a measurement. In AlN eight defects' effects on one changed by 100% of their mean size, on average, in a cell of twice the area. The wall was held flat, so that all the rows of atoms in one plane reverse together. A wall that moves row by row meets lower barriers."], "members": [{"member": "8.3%", "r²SCAN+rVV10": 316.0, "r²SCAN": 316.0, "PBEsol": 288.0, "LDA": 304.0, "HSE06": 312.0}, {"member": "16.7%", "r²SCAN+rVV10": 321.0, "r²SCAN": 321.0, "PBEsol": 294.0, "LDA": 310.0, "HSE06": 318.0}, {"member": "25.0%", "r²SCAN+rVV10": 310.0, "r²SCAN": 310.0, "PBEsol": 284.0, "LDA": 300.0, "HSE06": 308.0}, {"member": "33.3%", "r²SCAN+rVV10": 319.0, "r²SCAN": 319.0, "PBEsol": 293.0, "LDA": 310.0, "HSE06": 318.0}, {"member": "41.7%", "r²SCAN+rVV10": 327.0, "r²SCAN": 327.0, "PBEsol": 300.0, "LDA": 317.0, "HSE06": 326.0}, {"member": "50.0%", "r²SCAN+rVV10": 330.0, "r²SCAN": 330.0, "PBEsol": 305.0, "LDA": 321.0, "HSE06": 330.0}, {"member": "58.3%", "r²SCAN+rVV10": 333.0, "r²SCAN": 333.0, "PBEsol": 309.0, "LDA": 326.0, "HSE06": 333.0}, {"member": "66.7%", "r²SCAN+rVV10": 343.0, "r²SCAN": 343.0, "PBEsol": 319.0, "LDA": 336.0, "HSE06": 344.0}, {"member": "75.0%", "r²SCAN+rVV10": 340.0, "r²SCAN": 341.0, "PBEsol": 317.0, "LDA": 334.0, "HSE06": 342.0}, {"member": "83.3%", "r²SCAN+rVV10": 334.0, "r²SCAN": 334.0, "PBEsol": 313.0, "LDA": 330.0, "HSE06": 336.0}, {"member": "91.7%", "r²SCAN+rVV10": 325.0, "r²SCAN": 324.0, "PBEsol": 306.0, "LDA": 323.0, "HSE06": 327.0}], "agreement": {"margin": 10.0, "all methods": {"on_each_member's_sign": {"agree": 11, "disagree": 0}, "on_each_pair's_order": {"agree": 27, "disagree": 0, "too_close_to_tell": 28}}, "r²SCAN against r²SCAN+rVV10": {"on_each_member's_sign": {"agree": 11, "disagree": 0}, "on_each_pair's_order": {"agree": 28, "disagree": 0, "too_close_to_tell": 27}, "mean_difference": 0.0, "mean_absolute_difference_as_percent_of_the_mean_size": 0.1, "mean_absolute_difference_in_changes_between_members_as_percent_of_their_mean_size": 3.0}, "PBEsol against r²SCAN+rVV10": {"on_each_member's_sign": {"agree": 11, "disagree": 0}, "on_each_pair's_order": {"agree": 27, "disagree": 0, "too_close_to_tell": 28}, "mean_difference": -24.5, "mean_absolute_difference_as_percent_of_the_mean_size": 7.5, "mean_absolute_difference_in_changes_between_members_as_percent_of_their_mean_size": 26.0}, "LDA against r²SCAN+rVV10": {"on_each_member's_sign": {"agree": 11, "disagree": 0}, "on_each_pair's_order": {"agree": 27, "disagree": 0, "too_close_to_tell": 28}, "mean_difference": -7.91, "mean_absolute_difference_as_percent_of_the_mean_size": 2.4, "mean_absolute_difference_in_changes_between_members_as_percent_of_their_mean_size": 29.3}, "HSE06 against r²SCAN+rVV10": {"on_each_member's_sign": {"agree": 11, "disagree": 0}, "on_each_pair's_order": {"agree": 27, "disagree": 0, "too_close_to_tell": 28}, "mean_difference": -0.364, "mean_absolute_difference_as_percent_of_the_mean_size": 0.5, "mean_absolute_difference_in_changes_between_members_as_percent_of_their_mean_size": 20.0}}}]}